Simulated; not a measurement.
{"reaction": "SiH(CH3)3 + SiH4 → CH3SiH(CH3)SiH3 + CH4", "what": "Silylation in the gas: the SiH3 of SiH4 takes the place of CH3 on Si, and that leaves with its H.", "about": "One reaction of two uncharged molecules in the gas. The first is a precursor for atomic layer or chemical vapour deposition, a fragment of one or the product of its earlier exchanges, and the other a co-reactant, etchant, by-product or radical that it may meet. Such reactions run where doses overlap, and are only analogues of those on a surface. The reaction was listed by rule, so the same pair may react faster in another way, and its molecules may never have been made. Each is taken as a monomer, though some, such as BH3 and many of Al's, dimerise. Formulas show which atoms are joined, and no multiple bonds.", "method": {"program": "PySCF 2.15.1, in Gaussian basis sets with density fitting. Elements beyond Kr have scalar-relativistic core potentials, and lighter ones no relativity.", "search": "The learned potential OrbMol-v2 searched each molecule's shapes, conformers and spins. It sought the path from random guesses with the bonds half made, and by drawing the free molecules together, and followed each saddle down on both sides. Isomers of one complex are taken to interconvert freely.", "structures": "The lowest few forms of each molecule and the lowest path's saddles were relaxed in ωB97X-D3(BJ), in def2-TZVP with def2-SVP on C and H. So were that path's intermediates, and the reactants' complex and the deepest one where the potential binds them by over 34 kJ/mol, in one whole spin. That functional also gave the harmonic vibrations (by finite differences), the dipoles, the Mayer bond orders and the Hirshfeld charges, whose free atoms are spherical, spin-restricted Hartree–Fock ones.", "energies": "Single points on those structures in def2-TZVPD, with no counterpoise correction. ωB97M-V is the main method, and each molecule has the spin that is lowest in it. Open shells are unrestricted, and so is a singlet saddle, pair's complex or molecule with a partly filled d shell, where ωB97X-D3(BJ) finds that lower. Those states were tested for stability only in that functional, from which the others start. The d⁰ molecules of Cr, Ru and Os were tested too, unless a doubt says otherwise, but are taken as open shells only where all four functionals prefer that by 8 kJ/mol or more, since exact exchange favours it. Other singlet molecules are restricted and untested. r²SCAN has no exact exchange, and usually puts barriers too low. Spin–orbit coupling is left out, but for the levels of free O, OH and halogen atoms, which are from separate first-order PBE0 runs in our DFT code.", "CCSD(T)": "On restricted Hartree–Fock orbitals with a frozen core, in def2-TZVPP, plus MP2's change on going to def2-QZVPP. It isn't extrapolated to a complete basis. Transition metals' outer s and p shells, and the d shells of Ga to Br and In to I, are correlated in these valence bases with no counterpoise correction, which overbinds their saddles and complexes (by up to 26 kJ/mol, or 39%, in a few tests in MP2).", "thermal_terms": "Ideal gases at 1 bar, of rigid rotors with unscaled harmonic vibrations, each in one conformer. The entropy of modes under about 100 cm⁻¹ is damped by Grimme's formula. All the methods share these terms.", "rates": "Transition-state theory from the free reactants over each saddle, with Eckart's tunnelling. That is in series with their meeting, as hard spheres 5 Å across, and with the products' parting, by detailed balance with such a meeting (or for a single product, with its falling apart at kT/h). They're forward rates, in the limit of high pressure, with any complex in a steady state. An error of 10 kJ/mol changes one eightfold at 300 °C. The shared entropies' error can be tenfold too, and isn't in the spread."}, "known_errors": ["Against measurements on small molecules, ωB97M-V missed three of our five marks. Its reaction enthalpies are off by 7 kJ/mol on average (8%) in 27 cases with no transition metal, which passed, and by 20 (24%) in 14 with one, which missed. Its 16 rates of abstraction are off threefold on average, which passed. Its 12 other rates are off twentyfold, and their changes between like cases by 106%, which missed. The worst are its only two of transition metals: Ti(NMe2)4 with NH3 is ten million times too slow, for no known reason, and Fe(CO)4 with H2, which changes spin, 20,000 times too fast. Its 20 activation energies are off by 7 kJ/mol (42%), which missed. In that order CCSD(T), which lacks that Ti case, is off by 6%, 16%, elevenfold, eightfold and 21%. Four more cases have no calculated rate. Nearly all the rates are of silanes and germanes, and none is of Mo, W, Ru, Rh or Ir, nor of an exchange between centres, a silylation, an addition to an oxo or a transfer of O.", "In 47 random cases with a rate, most of them small, a separate search from other random starts gave one over ten times higher in 1 (2%), by 300,000 times, and over ten times lower in 2.", "DFT refines only the potential's lowest saddle for a stage, unless that fails. "], "molecules": {"SiH(CH3)3": {"spin": "singlet", "reacting_bonds": ["Si–C 1.87 Å, order 1.11"], "charges_e": ["Si +0.36"], "dipole_D": 0.64, "symmetry_number": 3}, "SiH4": {"spin": "singlet", "reacting_bonds": ["H–Si 1.48 Å, order 0.96"], "dipole_D": 0.0, "symmetry_number": 12}, "CH3SiH(CH3)SiH3": {"spin": "singlet", "reacting_bonds": ["Si–Si 2.33 Å, order 0.94"], "charges_e": ["Si +0.26"], "dipole_D": 1.17, "symmetry_number": 1}, "CH4": {"spin": "singlet", "reacting_bonds": ["H–C 1.10 Å, order 1.00"], "dipole_D": 0.0, "symmetry_number": 12}}, "reaction_enthalpy_at_298_K_kJ_mol": {"ωB97M-V": 8.9, "PW6B95-D3(BJ)": -1.8, "PBE0-D3(BJ)": -6.1, "r²SCAN-D4": -1.1, "CCSD(T)": 4.2, "range": "15.0 kJ/mol, of values near zero", "signs": "differ"}, "of_which_zero_point_kJ_mol": 4.4, "reaction_entropy_at_298_K_J_mol_K": 14.4, "ωB97M-V_reaction_free_energy_at_1_bar_kJ_mol": {"100 °C": 3.8, "200 °C": 2.6, "300 °C": 1.5, "400 °C": 0.4}, "paths": [{"whole_spin": "singlet", "tries": 128, "path": "The lowest found. A lower one may exist.", "stages": [{"saddle_between": "the reactants' complex and the products' complex, by descents on the potential, whose saddle is like this one", "imaginary_mode_cm-1": "1231i", "enthalpy_over_the_free_reactants_at_298_K_kJ_mol": {"ωB97M-V": 320.2, "PW6B95-D3(BJ)": 306.0, "PBE0-D3(BJ)": 288.5, "r²SCAN-D4": 292.5, "CCSD(T)": 325.9, "range": "37.4 kJ/mol, 12% of their mean size", "signs": "agree"}, "of_which_zero_point_kJ_mol": -1.1, "entropy_at_298_K_J_mol_K": -125.1, "parting": ["Si–C 2.19 Å, order 0.54", "H–Si 2.04 Å, order 0.31"], "forming": ["Si–Si 2.78 Å, order 0.41", "H–C 1.32 Å, order 0.43"], "other_bonds_between_the_two": ["Si–H 1.68 Å, order 0.30"], "charge_on_the_first_reactants_atoms_e": 0.18, "structure_Å": "C 0.00 0.00 0.00; H -0.25 -0.82 0.70; H -0.62 0.87 0.23; H 1.07 0.24 0.09; Si -0.09 0.24 -2.17; H 0.46 1.61 -1.82; C 1.31 -0.50 -3.15; H 2.00 -1.03 -2.48; H 0.97 -1.22 -3.91; H 1.88 0.31 -3.65; C -1.76 0.66 -2.88; H -2.52 0.65 -2.08; H -2.08 -0.05 -3.66; H -1.73 1.68 -3.30; Si -1.06 -2.36 -2.12; H -1.27 -2.52 -3.60; H -2.40 -2.68 -1.50; H -0.39 -0.85 -0.93; H -0.17 -3.51 -1.73"}]}], "rates": {"°C": [100, 200, 300, 400], "log10_rate_constant_cm3_per_molecule_and_s": {"ωB97M-V": [-57.3, -47.9, -41.7, -37.3], "PW6B95-D3(BJ)": [-55.3, -46.3, -40.4, -36.2], "PBE0-D3(BJ)": [-52.9, -44.4, -38.8, -34.8], "r²SCAN-D4": [-53.4, -44.8, -39.2, -35.1], "CCSD(T)": [-58.1, -48.5, -42.2, -37.7], "range": [5.2, 4.1, 3.4, 2.9]}, "ωB97M-V_log10_chance_per_collision": [-48.0, -38.6, -32.5, -28.1], "ωB97M-V_limited_at_300_°C_by": "a saddle", "ωB97M-V_tunnelling_factor_at_the_highest_saddle": [3.3, 1.9, 1.5, 1.4]}, "run_times": ["search over shapes, conformers and spins, with the learned potential OrbMol-v2, 4 runs (5 to 14 atoms): 9 to 23 s each on 4 vCPUs (AMD EPYC, Intel Xeon).", "ωB97X-D3(BJ) relaxations and vibrations, and single points in four functionals, in PySCF, 3 runs (5 to 14 atoms): 15 to 213 s each on 4 vCPUs (AMD EPYC).", "ωB97X-D3(BJ) relaxations and vibrations, and single points in four functionals, in PySCF (14 atoms): 193 s on 8 vCPUs (AMD EPYC).", "search for a reaction's path, with the learned potential OrbMol-v2, 2 runs (19 atoms): 328 to 363 s each on 16 vCPUs (Intel Xeon).", "ωB97X-D3(BJ) saddle search and vibrations, and single points in four functionals, in PySCF (19 atoms): 422 s on 8 vCPUs (Intel Xeon).", "CCSD(T) in a triple-zeta basis, and MP2 in that and a quadruple-zeta one, in PySCF (19 atoms): 1,665 s on 16 vCPUs (AMD EPYC).", "CCSD(T) in a triple-zeta basis, and MP2 in that and a quadruple-zeta one, in PySCF, 2 runs (14 atoms): 361 to 525 s each on 8 vCPUs (AMD EPYC, Intel Xeon).", "CCSD(T) in a triple-zeta basis, and MP2 in that and a quadruple-zeta one, in PySCF, 2 runs (5 atoms): 7 to 38 s each on 4 vCPUs (AMD EPYC)."]}